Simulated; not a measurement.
{"material": "RhZn", "structure_type": "space group Pm-3m", "space_group": "Pm-3m (221)", "method": "Plane-wave PAW DFT, on a perfect, fully ordered crystal. r²SCAN, PBEsol and RPBE each relaxed it at 0 K within its space group, and searched its primitive cell for a lower electronic or magnetic state. Each keeps its own lattice. The main method is r²SCAN, whose lattice and moments any further method takes, with no such search. Spin–orbit coupling is left out unless it's named. The values are thermal means at 295 K over the interpolated bands' Fermi surface, of both spins. ρλ is the resistivity times the mean free path if every state has the same path, and at equal specularity and reflection a lower one usually means that walls and grain boundaries cost less. Its mean is that of the mean conductivity. The ballistic conductance is per area of the named plane. Sheets are counted in the double-zone scheme where the space group sticks bands together. A separate HSE06 run did search for a lower state, and the doubts give its result. These values have no lab check of their own.", "conventional_cell_by_method": {"r²SCAN": {"a_A": 2.9857}, "PBEsol": {"a_A": 2.9734}, "RPBE": {"a_A": 3.046}}, "primitive_cell_in_r²SCAN": {"vectors_A": [[2.9857, 0.0, 0.0], [0.0, 2.9857, 0.0], [0.0, 0.0, 2.9857]], "fractional_sites": [["Rh", 0.0, 0.0, 0.0], ["Zn", 0.5, 0.5, 0.5]]}, "by_method": {"r²SCAN": {"rho_lambda_1e-16_ohm_m2": 7.36, "ballistic_conductance_1e15_S_m2": {"(001)": 1.04, "(110)": 1.01, "(111)": 1.01, "mean over all planes": 1.02}, "area_of_both_spins_per_A2": 41.6, "mean_speed_1e5_m_s": 7.98, "states_per_eV_and_atom": 0.453}, "PBEsol": {"rho_lambda_1e-16_ohm_m2": 7.2, "ballistic_conductance_1e15_S_m2": {"(001)": 1.07, "(110)": 1.03, "(111)": 1.03, "mean over all planes": 1.04}, "area_of_both_spins_per_A2": 42.4, "mean_speed_1e5_m_s": 7.52, "states_per_eV_and_atom": 0.56}, "RPBE": {"rho_lambda_1e-16_ohm_m2": 7.59, "ballistic_conductance_1e15_S_m2": {"(001)": 1.02, "(110)": 0.976, "(111)": 0.977, "mean over all planes": 0.988}, "area_of_both_spins_per_A2": 40.3, "mean_speed_1e5_m_s": 7.09, "states_per_eV_and_atom": 0.551}, "r²SCAN with spin–orbit coupling": {"rho_lambda_1e-16_ohm_m2": 7.31, "ballistic_conductance_1e15_S_m2": {"(001)": 1.06, "(110)": 1.01, "(111)": 1.02, "mean over all planes": 1.03}, "area_of_both_spins_per_A2": 41.8, "mean_speed_1e5_m_s": 7.75, "states_per_eV_and_atom": 0.494}, "LAK": {"rho_lambda_1e-16_ohm_m2": 7.36, "ballistic_conductance_1e15_S_m2": {"(001)": 1.05, "(110)": 1.01, "(111)": 1.01, "mean over all planes": 1.02}, "area_of_both_spins_per_A2": 41.6, "mean_speed_1e5_m_s": 8.09, "states_per_eV_and_atom": 0.443}, "TASK": {"rho_lambda_1e-16_ohm_m2": 7.33, "ballistic_conductance_1e15_S_m2": {"(001)": 1.06, "(110)": 1.01, "(111)": 1.01, "mean over all planes": 1.02}, "area_of_both_spins_per_A2": 41.7, "mean_speed_1e5_m_s": 8.37, "states_per_eV_and_atom": 0.436}, "HSE06": {"rho_lambda_1e-16_ohm_m2": 7.32, "ballistic_conductance_1e15_S_m2": {"(001)": 1.06, "(110)": 1.01, "(111)": 1.01, "mean over all planes": 1.02}, "area_of_both_spins_per_A2": 41.7, "mean_speed_1e5_m_s": 9.64, "states_per_eV_and_atom": 0.37}}, "mean_rho_lambda": {"range_across_methods_as_percent_of_their_mean": 5.3, "over_copper's_in_the_same_functional": {"r²SCAN": 1.12, "PBEsol": 1.1, "RPBE": 1.1, "r²SCAN with spin–orbit coupling": 1.11, "LAK": 1.12, "TASK": 1.12, "HSE06": 1.11}}, "sheets_in_r²SCAN_at_0_K_with_at_least_1_percent_of_the_area": [{"copies": 1, "form": "closed, around holes", "percent_of_the_area": 56.0, "mean_speed_1e5_m_s": 9.4}, {"copies": 1, "form": "closed, around holes", "percent_of_the_area": 36.0, "mean_speed_1e5_m_s": 6.18}, {"copies": 1, "form": "closed, around holes", "percent_of_the_area": 8.6, "mean_speed_1e5_m_s": 6.17}], "percent_of_the_projected_states_within_0.1_eV_of_the_Fermi_level_in_r²SCAN": {"Rh s": 6, "Rh p": 6, "Rh d": 74, "Zn s": 6, "Zn p": 6, "Zn d": 2}, "notes_on_the_results": {"doubts": ["In HSE06 the program warned of a possible lower state, with a gap or unpaired spins, though true metals can get that warning too. A search of the primitive cell found none."]}, "run_times": ["r²SCAN relaxation of the crystal, with a search for lower electronic states, in the DFT code (2 atoms): 21 s on 32 vCPUs (Intel Xeon).", "PBEsol relaxation of the crystal, with a search for lower electronic states, in the DFT code (2 atoms): 28 s on 32 vCPUs (Intel Xeon).", "RPBE relaxation of the crystal, with a search for lower electronic states, in the DFT code (2 atoms): 20 s on 32 vCPUs (Intel Xeon).", "r²SCAN Fermi surface, in the DFT code (2 atoms): 6 s on 16 vCPUs (AMD EPYC).", "PBEsol Fermi surface, in the DFT code (2 atoms): 6 s on 16 vCPUs (Intel Xeon).", "RPBE Fermi surface, in the DFT code (2 atoms): 4 s on 16 vCPUs (AMD EPYC 9755).", "r²SCAN with spin–orbit coupling Fermi surface, in the DFT code (2 atoms): 7 s on 16 vCPUs (AMD EPYC).", "LAK Fermi surface, in the DFT code (2 atoms): 5 s on 16 vCPUs (AMD EPYC).", "TASK Fermi surface, in the DFT code (2 atoms): 8 s on 16 vCPUs (Intel Xeon).", "HSE06 Fermi surface, in the DFT code (2 atoms): 7 s on 16 vCPUs (AMD EPYC).", "HSE06 Fermi surface after a search for lower electronic states, in the DFT code (2 atoms): 59 s on 16 vCPUs (Intel Xeon)."]}